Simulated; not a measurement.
{"formula": "Rb2Pt3CmS6", "space_group": "Fmmm", "property": "orbital make-up of the electronic states", "method": {"name": "r²SCAN+rVV10, with Löwdin's projections of the states", "program": "our DFT code", "known_error": "In our tests on 61 crystals, our DFT code and VASP agreed within 0.05 eV on a centre and 1 point on a share nine times in ten, but another choice of orbitals often changes a share by 10 to 60% of itself, and typically moves a centre by 0.1 eV, or by 0.3 for an early metal's d and 0.7 for a metal's p."}, "notes": ["Our DFT code projects the states on free atoms' orbitals, made orthogonal by Löwdin's method, and our own script averages over energy, so counts and shares are approximate.", "A shell's centre is the mean energy of the middle 80% of its filled states, over all its element's atoms, and its marks are the means around their 10% and 90% points. Its count includes its share of the bonds, so a formally empty shell has one too.", "Energies are from the Fermi level, and states are counted down to −12 eV, or −17 for Rb 4p, Cm 6d and S 3p. A shell may have gaps between its marks, so its centre is a mean and needn't be a level. Weight in a distant band can pull a mark far out, and the centre too.", "In reality the 5f states of Cm are much changed by spin–orbit coupling and by correlation, which are left out, so their figures are only a rough guide.", "Densities of states are of both spins, and are converged to about 5%, except beside narrow peaks and in dips. Those at the Fermi level are averaged over about 0.1 eV, so beside a steep edge they take in its tail.", "The empty d shell of Rb isn't projected on, though those of Ca, Sr and Ba are. So the other atoms' figures take in part of that weight, and can read up to about a fifth higher than they would beside one of those three.", "The rest of the states lies in shells that aren't named, such as most elements' outer s, or in no orbital, as between the atoms. Most metals' empty p shells aren't projected on, so their neighbours' counts and shares take in part of that weight.", "The d shell of Cm is wide enough to take in part of the neighbours' states, so its weight in the filled states and at the Fermi level can be too high.", "These states are calculated without spin–orbit coupling, which would split Pt 5d and Rb 4p.", "The remaining notes are on the crystal's structure and ground state.", "Nearly all the compounds of Cm from which the hull is built are copies of like elements' compounds, so a missing competing phase is likelier than usual."], "caution": "The crystal's structure or ground state is in some doubt; see the notes after the results.", "values": {"filled_shells": {"Rb 4p": {"electrons_per_atom": 6.0, "centre_eV": -10.58, "lower_mark_eV": -10.7, "upper_mark_eV": -10.4}, "Pt 5d": {"electrons_per_atom": 8.6, "centre_eV": -2.76, "lower_mark_eV": -5.3, "upper_mark_eV": -0.6}, "Cm 6d": {"electrons_per_atom": 2.1, "centre_eV": null, "lower_mark_eV": null, "upper_mark_eV": -0.8}, "Cm 5f": {"electrons_per_atom": 7.1, "centre_eV": -2.27, "lower_mark_eV": -2.8, "upper_mark_eV": -1.5}, "S 3p": {"electrons_per_atom": 4.6, "centre_eV": -2.92, "lower_mark_eV": -5.5, "upper_mark_eV": -0.6}}, "states_at_the_fermi_level_per_eV_per_atom": 0.17, "mean_states_per_eV_per_atom_in_ranges_from_the_fermi_level": {"−1.5 to 0 eV": 0.92, "−0.3 to 0 eV": 0.56, "0 to 0.3 eV": 0.17, "0 to 1.5 eV": 0.055}, "shares_at_the_fermi_level_percent": {"S 3p": 54, "Pt 5d": 39, "Cm 5f": 3, "Cm 6d": 1, "the rest": 3}, "states_at_the_fermi_level_per_eV_per_atom_of_its_element": {"Pt 5d": 0.26, "Cm 6d": 0.028, "Cm 5f": 0.065, "S 3p": 0.18}}, "structure": {"cell": {"a": 9.856, "b": 14.081, "c": 17.087}, "sites": [["Rb", "8f", 0.25, 0.25, 0.25], ["Rb", "8h", 0, 0.2011, 0], ["Pt", "8g", 0.3264, 0, 0], ["Pt", "16n", 0.1627, 0, 0.1571], ["Cm", "8i", 0, 0, 0.3304], ["S", "16m", 0, 0.1122, 0.1949], ["S", "32p", 0.1943, 0.1133, 0.401]], "relaxed_in": "r²SCAN+rVV10", "starting_structure": "a guess, made by putting other elements into another crystal's structure, with its cell estimated from like compounds, by learned potentials and a fit to DFT's volumes"}, "ground_state": {"method": "r²SCAN+rVV10", "program": "our DFT code", "energy_above_hull_meV_per_atom": 43, "magnetic_order": "ferromagnetic", "kind_of_order_is_decided_in_this_method": false}, "notes_on_the_results": {"notes": ["Part of Cm 6d lies far down, among the s bands, which pull its lower mark down to −12.9 eV, and can pull its centre too, which comes out at −4.07 eV, so neither is given as a value.", "Within 1.5 eV of the Fermi level the density of states, per eV and atom and averaged over about 0.1 eV, is highest (1.57) at −0.80 eV. It stays above half of that from −1.03 to −0.28 eV. Within 1.5 eV of the Fermi level it is lowest (0.000) at +1.15 eV.", "The remaining notes are on the crystal's structure and ground state.", "The magnetic order is undecided, since the lowest states are too close to rank with confidence.", "The ground state's bands, in r²SCAN+rVV10, touch or overlap only slightly, and that functional can close a real gap.", "Spin–orbit coupling takes the ground state's density of states at the Fermi level from 0.17 to 0.22 per eV per atom.", "r²SCAN+rVV10 can choose the wrong magnetic order in a metal."]}, "run_times": {"this_property": ["Our DFT code, r²SCAN+rVV10 single point with density of states (24 atoms, 5×5×5 k-mesh, 9×9×9 k-mesh for the density of states, spin-polarised): 4.7 min on 16 vCPUs (Intel Xeon)."]}}